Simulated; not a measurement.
{"series": "Thermal ALD from Co(Me-amd)2 and SiH4 and then H2", "what_changes": "the film or its face", "about": "These values are gathered from the members' own records, and the series may have further members that aren't given here. A pair of members is compared in the methods that have both. The methods disagree on it if two put it in opposite orders, each by more than any stated margin, and it's otherwise too close to tell if one is within that margin. Signs are counted likewise. A percentage is null where the mean size is within the margin. Agreement between methods doesn't show that they're right.", "quantities": [{"quantity": "the lowest temperature at which the film grows, limited or not, in K", "methods_and_checks": ["Our own mean-field simulations of thermal ALD on one face of the film, every 25 °C from 50 to 650 °C, with rate constants from plane-wave DFT: rev-vdW-DF2's structures and vibrations, and each functional's single points. Doses are 10 Pa of the precursor for 2 s and 100 Pa of each co-reactant for 10 s. optB88-vdW is close kin to rev-vdW-DF2, and RPBE has no dispersion, which can give a molecule a false barrier to landing. The model has only the film's own surface and buries free carbon only where a quantity says so, so it can miss the decomposition that ends a real window. It assumes that by-products never return, so that an uphill cycle can run, that a dose of Si or B limits itself, and that just one layer of a compound film can react in a cycle, and mixes freely. It also assumes that H and a co-reactant's own species don't crowd the precursor's, though in DFT's layers they do. Many windows rest on that, so a note gives rev-vdW-DF2's value with shared crowding where it differs. Each cycle has its own list of steps, whose choice can change a carbon-bearing precursor's growth hundreds of times, and decide whether there is any. A full layer can jam, since a step's products need their whole size in it, which can give a false lack of growth. Growth can be very sensitive to those sizes: making one residue 7% smaller cut one cycle's a hundredfold, and giving fragments that differ only in H their own sizes, in place of one, moved some onsets by over 200 K, in several functionals alike. Growth counts as the film's where it's near its composition, the precursor doesn't go on depositing with its residues, and no one foreign solid stays favoured, with over one atom a nm² of its foreign elements on the face, through all the doses (in unlimited growth, the precursor's) of the last cycle, or of most of the last ones where they swing. One usually is after some dose, so a real film may be impure. Growth doesn't count as self-limited where a longer dose of the precursor, or of a co-reactant with Al or Zn, was found to raise the deposit steeply, to several layers. All four functionals put every checked deposition from a halide, a carbonyl or RuO4 too far uphill, by about half of its enthalpy's mean size, so a lack of growth, or etching, may be false even where they agree. This model missed our pass mark against published processes (70% of each outcome right, and temperatures within 50 K, better than guessing their median and 75% in order). So did an earlier version, whose cases guided its changes. It ran at its own doses, on flat faces, and is fitted to no case, but wasn't built blind to any. Growth counted, self-limited or not, at any temperature that the paper tried, unless one foreign solid stayed favoured. The figures are rev-vdW-DF2's. Its new cases are too few for a pass. Of 6 processes that grew the metal, it grew it in 3, but all of those are just old cases with one more dose. In 6 that grew an oxide or a nitride, it grew no metal, but nothing else either. For 7 precursors, its temperatures of decomposition were a mean 219 K from the published ones (42% of the absolute temperature; +162 K with its sign), or 120 K (23%; +40 K) if their carbon can become graphite, against 85 K for guessing their median. Many of the published ones are only upper bounds, and one is disputed. On the old cases, which are no test of the changes, it grew the metal in 19 of the 24 that did (RPBE in 4, and rev-vdW-DF2 in 2 if every adsorbate crowds every other), and wrongly in 3 of the 11 that didn't. It was off by 78 K (16%; +58 K) in 18 lowest reported temperatures of growth, against 47 K for guessing, and by 267 K (50%; +255 K) in 8 of decomposition, or 126 K (24%; +37 K) with graphite, against 86 K. Temperatures outside 50 to 650 °C count as those ends, and without graphite 9 of the 15 precursors didn't decompose below 650 °C. Most of the processes that grew the metal burn the ligands of Ru, Rh or Ir, and none confirms the model's growth from a chloride, or of a silicide or an aluminide. The model also missed our pass mark on published processes for Co, Cu, Ni, Pt, W and four nitrides, with no silicide or aluminide among them. They were listed beforehand, but the model was then changed after runs on closely related cycles, and a few weren't calculated. In rev-vdW-DF2 it grew the metal in 13 of 15 that did (7 if every adsorbate crowds every other, and 4 in RPBE), though two of those were only a Cu precursor's own decomposition. The count stayed at 13 until more of nitrogen's steps were added, which made it 14, but that came after these results had been seen, so the gain is no test. It grew the metal in just 2 of 12 more that had been set aside as poorer tests. It grew a conducting nitride in 2 of 10 that did, and only from 450 °C. Of 28 that gave an oxide, another nitride or nothing, it wrongly grew the conductor in 11 (4 with that crowding), and nothing in 14. With O₂ or O₃ as the only co-reactant, all 12 processes of Co, Cu, Ni and W really gave oxides, but it gave the metal in 7. It was off by a mean 122 K (23% of the absolute temperature; +89 K with its sign) in 11 lowest reported temperatures of growth, most of all on the nitrides, against 79 K for guessing their median. In 11 temperatures of decomposition, many only bounds and none on Cu or Ni, it was off by 264 K (51%; +264 K), or 135 K (26%; +84 K) with graphite, against 66 K. Those figures count as 650 °C the 2 that didn't grow below that, and the 7 that didn't decompose (1 with graphite)."], "members": [{"member": "CoSi(100)", "note": "None up to 923 K in rev-vdW-DF2, r²SCAN+rVV10, optB88-vdW and RPBE. Any metal from the precursor by itself grows at this compound face's rates, though it would soon cover the face, so such growth may be false. As the precursor lands, a ligand already lets go of much of its hold on the metal, so its binding includes that, and its first barriers aren't those of the whole molecule. Whether a search finds such a form is partly chance, and can make similar precursors' binding differ by over 2 eV. The precursor's carbon has no sink in the model's main runs, so any that stays shuts the face, and limits the growth by assumption. A lack of deposition by the precursor alone, or a window's upper end, is therefore no sign that it's stable. In the other limit, if its carbon can also become graphite with no barrier, which may be too easy, the precursor alone first goes on depositing at 50 °C in rev-vdW-DF2. Only bare C atoms and chains become graphite, so any other fragments can jam the face, and delay that by over 100 K. Each functional takes free Co(Me-amd)2 at its own lowest spin, with 1 unpaired electron in rev-vdW-DF2, but 3 in r²SCAN+rVV10. On the face they all began from rev-vdW-DF2's spin, so one that favours another may bind it too weakly, by up to several tenths of an eV. In rev-vdW-DF2 at 125 to 200 °C a dose converts or removes nearly all of the main solid in the one layer within reach, so with a deeper reach it might go on."}, {"member": "CoSi₂(110)", "note": "None up to 923 K in RPBE. The cycles already deposit from 398 K in rev-vdW-DF2 (solid Si3N4), 548 K in r²SCAN+rVV10 (solid Si3N4) and 423 K in optB88-vdW (solid Si3N4), and only the favouring of that solid keeps this from counting. How much of it would form wasn't calculated. At 350 °C rev-vdW-DF2 favours solid C after Co(Me-amd)2, by 1.11 eV an atom; and SiC after SiH4, by 1.06 eV an atom. The model keeps such atoms on top, for another dose to remove, so a real film may be less pure, or that solid. The precursor's carbon has no sink in the model's main runs, so any that stays shuts the face, and limits the growth by assumption. A lack of deposition by the precursor alone, or a window's upper end, is therefore no sign that it's stable. In the other limit, if its carbon can also become graphite with no barrier, which may be too easy, the precursor alone first goes on depositing at 350 °C in rev-vdW-DF2. Only bare C atoms and chains become graphite, so any other fragments can jam the face, and delay that by over 100 K. Each functional takes free Co(Me-amd)2 at its own lowest spin, with 1 unpaired electron in rev-vdW-DF2, but 3 in r²SCAN+rVV10. On the face they all began from rev-vdW-DF2's spin, so one that favours another may bind it too weakly, by up to several tenths of an eV.", "rev-vdW-DF2": 573.0, "r²SCAN+rVV10": 673.0, "optB88-vdW": 548.0}, {"member": "CoSi₂(111)", "note": "With shared crowding, none. The cycles already deposit from 398 K in rev-vdW-DF2 (solid SiC), 448 K in optB88-vdW (solid C) and 548 K in RPBE (solid C), and only the favouring of that solid keeps this from counting. How much of it would form wasn't calculated. At 300 °C rev-vdW-DF2 favours solid C after Co(Me-amd)2, by 1.13 eV an atom. The model keeps such atoms on top, for another dose to remove, so a real film may be less pure, or that solid. Any metal from the precursor by itself grows at this compound face's rates, though it would soon cover the face, so such growth may be false. As the precursor lands, a ligand already lets go of much of its hold on the metal, so its binding includes that, and its first barriers aren't those of the whole molecule. Whether a search finds such a form is partly chance, and can make similar precursors' binding differ by over 2 eV. The precursor's carbon has no sink in the model's main runs, so any that stays shuts the face, and limits the growth by assumption. A lack of deposition by the precursor alone, or a window's upper end, is therefore no sign that it's stable. In the other limit, if its carbon can also become graphite with no barrier, which may be too easy, the precursor alone first goes on depositing at 250 °C in rev-vdW-DF2. Only bare C atoms and chains become graphite, so any other fragments can jam the face, and delay that by over 100 K. Each functional takes free Co(Me-amd)2 at its own lowest spin, with 1 unpaired electron in rev-vdW-DF2, but 3 in r²SCAN+rVV10. On the face they all began from rev-vdW-DF2's spin, so one that favours another may bind it too weakly, by up to several tenths of an eV. At 100 °C in RPBE, where no growth is given, Co starts to deposit within 200 more cycles, though perhaps not as the pure film. A functional was run so long at one temperature at most, so growth may start late at others too. At 150 °C in RPBE the cycles don't settle, but swing, and their mean is given. Such swings need the model's uniform layer, and may not be real. In rev-vdW-DF2 at 125 to 400 °C a dose converts or removes nearly all of the main solid in the one layer within reach, so with a deeper reach it might go on.", "rev-vdW-DF2": 548.0, "r²SCAN+rVV10": 423.0, "optB88-vdW": 548.0, "RPBE": 573.0}], "agreement": {"margin": 25.0, "all methods but RPBE": {"on_each_member's_sign": {"agree": 2, "disagree": 0}, "on_each_pair's_order": {"agree": 0, "disagree": 0, "too_close_to_tell": 1}}, "all methods": {"on_each_member's_sign": {"agree": 2, "disagree": 0}, "on_each_pair's_order": {"agree": 0, "disagree": 0, "too_close_to_tell": 1}}, "r²SCAN+rVV10 against rev-vdW-DF2": {"on_each_member's_sign": {"agree": 2, "disagree": 0}, "on_each_pair's_order": {"agree": 0, "disagree": 0, "too_close_to_tell": 1}, "mean_difference": -12.5, "mean_absolute_difference_as_percent_of_the_mean_size": 20.1, "mean_absolute_difference_in_changes_between_members_as_percent_of_their_mean_size": null}, "optB88-vdW against rev-vdW-DF2": {"on_each_member's_sign": {"agree": 2, "disagree": 0}, "on_each_pair's_order": {"agree": 0, "disagree": 0, "too_close_to_tell": 1}, "mean_difference": -12.5, "mean_absolute_difference_as_percent_of_the_mean_size": 2.2, "mean_absolute_difference_in_changes_between_members_as_percent_of_their_mean_size": null}}}, {"quantity": "the lowest temperature at which the precursor by itself goes on depositing its metal, or a carbide, nitride, oxide or phosphide of it, in K", "methods_and_checks": ["Our own mean-field simulations of thermal ALD on one face of the film, every 25 °C from 50 to 650 °C, with rate constants from plane-wave DFT: rev-vdW-DF2's structures and vibrations, and each functional's single points. Doses are 10 Pa of the precursor for 2 s and 100 Pa of each co-reactant for 10 s. optB88-vdW is close kin to rev-vdW-DF2, and RPBE has no dispersion, which can give a molecule a false barrier to landing. The model has only the film's own surface and buries free carbon only where a quantity says so, so it can miss the decomposition that ends a real window. It assumes that by-products never return, so that an uphill cycle can run, that a dose of Si or B limits itself, and that just one layer of a compound film can react in a cycle, and mixes freely. It also assumes that H and a co-reactant's own species don't crowd the precursor's, though in DFT's layers they do. Many windows rest on that, so a note gives rev-vdW-DF2's value with shared crowding where it differs. Each cycle has its own list of steps, whose choice can change a carbon-bearing precursor's growth hundreds of times, and decide whether there is any. A full layer can jam, since a step's products need their whole size in it, which can give a false lack of growth. Growth can be very sensitive to those sizes: making one residue 7% smaller cut one cycle's a hundredfold, and giving fragments that differ only in H their own sizes, in place of one, moved some onsets by over 200 K, in several functionals alike. Growth counts as the film's where it's near its composition, the precursor doesn't go on depositing with its residues, and no one foreign solid stays favoured, with over one atom a nm² of its foreign elements on the face, through all the doses (in unlimited growth, the precursor's) of the last cycle, or of most of the last ones where they swing. One usually is after some dose, so a real film may be impure. Growth doesn't count as self-limited where a longer dose of the precursor, or of a co-reactant with Al or Zn, was found to raise the deposit steeply, to several layers. All four functionals put every checked deposition from a halide, a carbonyl or RuO4 too far uphill, by about half of its enthalpy's mean size, so a lack of growth, or etching, may be false even where they agree. This model missed our pass mark against published processes (70% of each outcome right, and temperatures within 50 K, better than guessing their median and 75% in order). So did an earlier version, whose cases guided its changes. It ran at its own doses, on flat faces, and is fitted to no case, but wasn't built blind to any. Growth counted, self-limited or not, at any temperature that the paper tried, unless one foreign solid stayed favoured. The figures are rev-vdW-DF2's. Its new cases are too few for a pass. Of 6 processes that grew the metal, it grew it in 3, but all of those are just old cases with one more dose. In 6 that grew an oxide or a nitride, it grew no metal, but nothing else either. For 7 precursors, its temperatures of decomposition were a mean 219 K from the published ones (42% of the absolute temperature; +162 K with its sign), or 120 K (23%; +40 K) if their carbon can become graphite, against 85 K for guessing their median. Many of the published ones are only upper bounds, and one is disputed. On the old cases, which are no test of the changes, it grew the metal in 19 of the 24 that did (RPBE in 4, and rev-vdW-DF2 in 2 if every adsorbate crowds every other), and wrongly in 3 of the 11 that didn't. It was off by 78 K (16%; +58 K) in 18 lowest reported temperatures of growth, against 47 K for guessing, and by 267 K (50%; +255 K) in 8 of decomposition, or 126 K (24%; +37 K) with graphite, against 86 K. Temperatures outside 50 to 650 °C count as those ends, and without graphite 9 of the 15 precursors didn't decompose below 650 °C. Most of the processes that grew the metal burn the ligands of Ru, Rh or Ir, and none confirms the model's growth from a chloride, or of a silicide or an aluminide. The model also missed our pass mark on published processes for Co, Cu, Ni, Pt, W and four nitrides, with no silicide or aluminide among them. They were listed beforehand, but the model was then changed after runs on closely related cycles, and a few weren't calculated. In rev-vdW-DF2 it grew the metal in 13 of 15 that did (7 if every adsorbate crowds every other, and 4 in RPBE), though two of those were only a Cu precursor's own decomposition. The count stayed at 13 until more of nitrogen's steps were added, which made it 14, but that came after these results had been seen, so the gain is no test. It grew the metal in just 2 of 12 more that had been set aside as poorer tests. It grew a conducting nitride in 2 of 10 that did, and only from 450 °C. Of 28 that gave an oxide, another nitride or nothing, it wrongly grew the conductor in 11 (4 with that crowding), and nothing in 14. With O₂ or O₃ as the only co-reactant, all 12 processes of Co, Cu, Ni and W really gave oxides, but it gave the metal in 7. It was off by a mean 122 K (23% of the absolute temperature; +89 K with its sign) in 11 lowest reported temperatures of growth, most of all on the nitrides, against 79 K for guessing their median. In 11 temperatures of decomposition, many only bounds and none on Cu or Ni, it was off by 264 K (51%; +264 K), or 135 K (26%; +84 K) with graphite, against 66 K. Those figures count as 650 °C the 2 that didn't grow below that, and the 7 that didn't decompose (1 with graphite)."], "members": [{"member": "CoSi(100)", "note": "Perhaps lower in rev-vdW-DF2, optB88-vdW and RPBE. With shared crowding, 348 K. Any metal from the precursor by itself grows at this compound face's rates, though it would soon cover the face, so such growth may be false. As the precursor lands, a ligand already lets go of much of its hold on the metal, so its binding includes that, and its first barriers aren't those of the whole molecule. Whether a search finds such a form is partly chance, and can make similar precursors' binding differ by over 2 eV. The precursor's carbon has no sink in the model's main runs, so any that stays shuts the face, and limits the growth by assumption. A lack of deposition by the precursor alone, or a window's upper end, is therefore no sign that it's stable. In the other limit, if its carbon can also become graphite with no barrier, which may be too easy, the precursor alone first goes on depositing at 50 °C in rev-vdW-DF2. Only bare C atoms and chains become graphite, so any other fragments can jam the face, and delay that by over 100 K. Each functional takes free Co(Me-amd)2 at its own lowest spin, with 1 unpaired electron in rev-vdW-DF2, but 3 in r²SCAN+rVV10. On the face they all began from rev-vdW-DF2's spin, so one that favours another may bind it too weakly, by up to several tenths of an eV.", "rev-vdW-DF2": 323.0, "r²SCAN+rVV10": 423.0, "optB88-vdW": 323.0, "RPBE": 323.0}, {"member": "CoSi₂(110)", "note": "No temperature can be given in rev-vdW-DF2, r²SCAN+rVV10, optB88-vdW and RPBE. The precursor's carbon has no sink in the model's main runs, so any that stays shuts the face, and limits the growth by assumption. A lack of deposition by the precursor alone, or a window's upper end, is therefore no sign that it's stable. In the other limit, if its carbon can also become graphite with no barrier, which may be too easy, the precursor alone first goes on depositing at 350 °C in rev-vdW-DF2. Only bare C atoms and chains become graphite, so any other fragments can jam the face, and delay that by over 100 K. Each functional takes free Co(Me-amd)2 at its own lowest spin, with 1 unpaired electron in rev-vdW-DF2, but 3 in r²SCAN+rVV10. On the face they all began from rev-vdW-DF2's spin, so one that favours another may bind it too weakly, by up to several tenths of an eV."}, {"member": "CoSi₂(111)", "note": "With shared crowding, 573 K. Any metal from the precursor by itself grows at this compound face's rates, though it would soon cover the face, so such growth may be false. As the precursor lands, a ligand already lets go of much of its hold on the metal, so its binding includes that, and its first barriers aren't those of the whole molecule. Whether a search finds such a form is partly chance, and can make similar precursors' binding differ by over 2 eV. The precursor's carbon has no sink in the model's main runs, so any that stays shuts the face, and limits the growth by assumption. A lack of deposition by the precursor alone, or a window's upper end, is therefore no sign that it's stable. In the other limit, if its carbon can also become graphite with no barrier, which may be too easy, the precursor alone first goes on depositing at 250 °C in rev-vdW-DF2. Only bare C atoms and chains become graphite, so any other fragments can jam the face, and delay that by over 100 K. Each functional takes free Co(Me-amd)2 at its own lowest spin, with 1 unpaired electron in rev-vdW-DF2, but 3 in r²SCAN+rVV10. On the face they all began from rev-vdW-DF2's spin, so one that favours another may bind it too weakly, by up to several tenths of an eV.", "rev-vdW-DF2": 523.0, "r²SCAN+rVV10": 448.0, "optB88-vdW": 548.0, "RPBE": 748.0}], "agreement": {"margin": 25.0, "all methods but RPBE": {"on_each_member's_sign": {"agree": 2, "disagree": 0}, "on_each_pair's_order": {"agree": 0, "disagree": 0, "too_close_to_tell": 1}}, "all methods": {"on_each_member's_sign": {"agree": 2, "disagree": 0}, "on_each_pair's_order": {"agree": 0, "disagree": 0, "too_close_to_tell": 1}}, "r²SCAN+rVV10 against rev-vdW-DF2": {"on_each_member's_sign": {"agree": 2, "disagree": 0}, "on_each_pair's_order": {"agree": 0, "disagree": 0, "too_close_to_tell": 1}, "mean_difference": 12.5, "mean_absolute_difference_as_percent_of_the_mean_size": 20.7, "mean_absolute_difference_in_changes_between_members_as_percent_of_their_mean_size": 87.5}, "optB88-vdW against rev-vdW-DF2": {"on_each_member's_sign": {"agree": 2, "disagree": 0}, "on_each_pair's_order": {"agree": 1, "disagree": 0}, "mean_difference": 12.5, "mean_absolute_difference_as_percent_of_the_mean_size": 3.0, "mean_absolute_difference_in_changes_between_members_as_percent_of_their_mean_size": 12.5}, "RPBE against rev-vdW-DF2": {"on_each_member's_sign": {"agree": 2, "disagree": 0}, "on_each_pair's_order": {"agree": 1, "disagree": 0}, "mean_difference": 112.0, "mean_absolute_difference_as_percent_of_the_mean_size": 26.6, "mean_absolute_difference_in_changes_between_members_as_percent_of_their_mean_size": 112.5}}}, {"quantity": "the lowest temperature at which one dose of the precursor by itself leaves a C atom a nm² in broken ligands, in K", "methods_and_checks": ["Our own mean-field simulations of thermal ALD on one face of the film, every 25 °C from 50 to 650 °C, with rate constants from plane-wave DFT: rev-vdW-DF2's structures and vibrations, and each functional's single points. Doses are 10 Pa of the precursor for 2 s and 100 Pa of each co-reactant for 10 s. optB88-vdW is close kin to rev-vdW-DF2, and RPBE has no dispersion, which can give a molecule a false barrier to landing. The model has only the film's own surface and buries free carbon only where a quantity says so, so it can miss the decomposition that ends a real window. It assumes that by-products never return, so that an uphill cycle can run, that a dose of Si or B limits itself, and that just one layer of a compound film can react in a cycle, and mixes freely. It also assumes that H and a co-reactant's own species don't crowd the precursor's, though in DFT's layers they do. Many windows rest on that, so a note gives rev-vdW-DF2's value with shared crowding where it differs. Each cycle has its own list of steps, whose choice can change a carbon-bearing precursor's growth hundreds of times, and decide whether there is any. A full layer can jam, since a step's products need their whole size in it, which can give a false lack of growth. Growth can be very sensitive to those sizes: making one residue 7% smaller cut one cycle's a hundredfold, and giving fragments that differ only in H their own sizes, in place of one, moved some onsets by over 200 K, in several functionals alike. Growth counts as the film's where it's near its composition, the precursor doesn't go on depositing with its residues, and no one foreign solid stays favoured, with over one atom a nm² of its foreign elements on the face, through all the doses (in unlimited growth, the precursor's) of the last cycle, or of most of the last ones where they swing. One usually is after some dose, so a real film may be impure. Growth doesn't count as self-limited where a longer dose of the precursor, or of a co-reactant with Al or Zn, was found to raise the deposit steeply, to several layers. All four functionals put every checked deposition from a halide, a carbonyl or RuO4 too far uphill, by about half of its enthalpy's mean size, so a lack of growth, or etching, may be false even where they agree. This model missed our pass mark against published processes (70% of each outcome right, and temperatures within 50 K, better than guessing their median and 75% in order). So did an earlier version, whose cases guided its changes. It ran at its own doses, on flat faces, and is fitted to no case, but wasn't built blind to any. Growth counted, self-limited or not, at any temperature that the paper tried, unless one foreign solid stayed favoured. The figures are rev-vdW-DF2's. Its new cases are too few for a pass. Of 6 processes that grew the metal, it grew it in 3, but all of those are just old cases with one more dose. In 6 that grew an oxide or a nitride, it grew no metal, but nothing else either. For 7 precursors, its temperatures of decomposition were a mean 219 K from the published ones (42% of the absolute temperature; +162 K with its sign), or 120 K (23%; +40 K) if their carbon can become graphite, against 85 K for guessing their median. Many of the published ones are only upper bounds, and one is disputed. On the old cases, which are no test of the changes, it grew the metal in 19 of the 24 that did (RPBE in 4, and rev-vdW-DF2 in 2 if every adsorbate crowds every other), and wrongly in 3 of the 11 that didn't. It was off by 78 K (16%; +58 K) in 18 lowest reported temperatures of growth, against 47 K for guessing, and by 267 K (50%; +255 K) in 8 of decomposition, or 126 K (24%; +37 K) with graphite, against 86 K. Temperatures outside 50 to 650 °C count as those ends, and without graphite 9 of the 15 precursors didn't decompose below 650 °C. Most of the processes that grew the metal burn the ligands of Ru, Rh or Ir, and none confirms the model's growth from a chloride, or of a silicide or an aluminide. The model also missed our pass mark on published processes for Co, Cu, Ni, Pt, W and four nitrides, with no silicide or aluminide among them. They were listed beforehand, but the model was then changed after runs on closely related cycles, and a few weren't calculated. In rev-vdW-DF2 it grew the metal in 13 of 15 that did (7 if every adsorbate crowds every other, and 4 in RPBE), though two of those were only a Cu precursor's own decomposition. The count stayed at 13 until more of nitrogen's steps were added, which made it 14, but that came after these results had been seen, so the gain is no test. It grew the metal in just 2 of 12 more that had been set aside as poorer tests. It grew a conducting nitride in 2 of 10 that did, and only from 450 °C. Of 28 that gave an oxide, another nitride or nothing, it wrongly grew the conductor in 11 (4 with that crowding), and nothing in 14. With O₂ or O₃ as the only co-reactant, all 12 processes of Co, Cu, Ni and W really gave oxides, but it gave the metal in 7. It was off by a mean 122 K (23% of the absolute temperature; +89 K with its sign) in 11 lowest reported temperatures of growth, most of all on the nitrides, against 79 K for guessing their median. In 11 temperatures of decomposition, many only bounds and none on Cu or Ni, it was off by 264 K (51%; +264 K), or 135 K (26%; +84 K) with graphite, against 66 K. Those figures count as 650 °C the 2 that didn't grow below that, and the 7 that didn't decompose (1 with graphite)."], "members": [{"member": "CoSi(100)", "note": "Perhaps lower in rev-vdW-DF2, r²SCAN+rVV10 and optB88-vdW. Any metal from the precursor by itself grows at this compound face's rates, though it would soon cover the face, so such growth may be false. As the precursor lands, a ligand already lets go of much of its hold on the metal, so its binding includes that, and its first barriers aren't those of the whole molecule. Whether a search finds such a form is partly chance, and can make similar precursors' binding differ by over 2 eV. The precursor's carbon has no sink in the model's main runs, so any that stays shuts the face, and limits the growth by assumption. A lack of deposition by the precursor alone, or a window's upper end, is therefore no sign that it's stable. In the other limit, if its carbon can also become graphite with no barrier, which may be too easy, the precursor alone first goes on depositing at 50 °C in rev-vdW-DF2. Only bare C atoms and chains become graphite, so any other fragments can jam the face, and delay that by over 100 K. Each functional takes free Co(Me-amd)2 at its own lowest spin, with 1 unpaired electron in rev-vdW-DF2, but 3 in r²SCAN+rVV10. On the face they all began from rev-vdW-DF2's spin, so one that favours another may bind it too weakly, by up to several tenths of an eV.", "rev-vdW-DF2": 323.0, "r²SCAN+rVV10": 323.0, "optB88-vdW": 323.0, "RPBE": 348.0}, {"member": "CoSi₂(110)", "note": "None up to 923 K in RPBE. Perhaps lower in rev-vdW-DF2, r²SCAN+rVV10 and optB88-vdW. The precursor's carbon has no sink in the model's main runs, so any that stays shuts the face, and limits the growth by assumption. A lack of deposition by the precursor alone, or a window's upper end, is therefore no sign that it's stable. In the other limit, if its carbon can also become graphite with no barrier, which may be too easy, the precursor alone first goes on depositing at 350 °C in rev-vdW-DF2. Only bare C atoms and chains become graphite, so any other fragments can jam the face, and delay that by over 100 K. Each functional takes free Co(Me-amd)2 at its own lowest spin, with 1 unpaired electron in rev-vdW-DF2, but 3 in r²SCAN+rVV10. On the face they all began from rev-vdW-DF2's spin, so one that favours another may bind it too weakly, by up to several tenths of an eV.", "rev-vdW-DF2": 323.0, "r²SCAN+rVV10": 323.0, "optB88-vdW": 323.0}, {"member": "CoSi₂(111)", "note": "Perhaps lower in rev-vdW-DF2, r²SCAN+rVV10, optB88-vdW and RPBE. With shared crowding, 398 K. Any metal from the precursor by itself grows at this compound face's rates, though it would soon cover the face, so such growth may be false. As the precursor lands, a ligand already lets go of much of its hold on the metal, so its binding includes that, and its first barriers aren't those of the whole molecule. Whether a search finds such a form is partly chance, and can make similar precursors' binding differ by over 2 eV. The precursor's carbon has no sink in the model's main runs, so any that stays shuts the face, and limits the growth by assumption. A lack of deposition by the precursor alone, or a window's upper end, is therefore no sign that it's stable. In the other limit, if its carbon can also become graphite with no barrier, which may be too easy, the precursor alone first goes on depositing at 250 °C in rev-vdW-DF2. Only bare C atoms and chains become graphite, so any other fragments can jam the face, and delay that by over 100 K. Each functional takes free Co(Me-amd)2 at its own lowest spin, with 1 unpaired electron in rev-vdW-DF2, but 3 in r²SCAN+rVV10. On the face they all began from rev-vdW-DF2's spin, so one that favours another may bind it too weakly, by up to several tenths of an eV.", "rev-vdW-DF2": 323.0, "r²SCAN+rVV10": 323.0, "optB88-vdW": 323.0, "RPBE": 323.0}], "agreement": {"margin": 25.0, "all methods but RPBE": {"on_each_member's_sign": {"agree": 3, "disagree": 0}, "on_each_pair's_order": {"agree": 0, "disagree": 0, "too_close_to_tell": 3}}, "all methods": {"on_each_member's_sign": {"agree": 3, "disagree": 0}, "on_each_pair's_order": {"agree": 0, "disagree": 0, "too_close_to_tell": 3}}, "r²SCAN+rVV10 against rev-vdW-DF2": {"on_each_member's_sign": {"agree": 3, "disagree": 0}, "on_each_pair's_order": {"agree": 0, "disagree": 0, "too_close_to_tell": 3}, "mean_difference": 0.0, "mean_absolute_difference_as_percent_of_the_mean_size": 0.0, "mean_absolute_difference_in_changes_between_members_as_percent_of_their_mean_size": null}, "optB88-vdW against rev-vdW-DF2": {"on_each_member's_sign": {"agree": 3, "disagree": 0}, "on_each_pair's_order": {"agree": 0, "disagree": 0, "too_close_to_tell": 3}, "mean_difference": 0.0, "mean_absolute_difference_as_percent_of_the_mean_size": 0.0, "mean_absolute_difference_in_changes_between_members_as_percent_of_their_mean_size": null}, "RPBE against rev-vdW-DF2": {"on_each_member's_sign": {"agree": 2, "disagree": 0}, "on_each_pair's_order": {"agree": 0, "disagree": 0, "too_close_to_tell": 1}, "mean_difference": 12.5, "mean_absolute_difference_as_percent_of_the_mean_size": 3.9, "mean_absolute_difference_in_changes_between_members_as_percent_of_their_mean_size": null}}}, {"quantity": "the lowest temperature at which the precursor by itself goes on depositing if its carbon can also become graphite with no barrier, in K", "methods_and_checks": ["Our own mean-field simulations of thermal ALD on one face of the film, every 25 °C from 50 to 650 °C, with rate constants from plane-wave DFT: rev-vdW-DF2's structures and vibrations, and each functional's single points. Doses are 10 Pa of the precursor for 2 s and 100 Pa of each co-reactant for 10 s. optB88-vdW is close kin to rev-vdW-DF2, and RPBE has no dispersion, which can give a molecule a false barrier to landing. The model has only the film's own surface and buries free carbon only where a quantity says so, so it can miss the decomposition that ends a real window. It assumes that by-products never return, so that an uphill cycle can run, that a dose of Si or B limits itself, and that just one layer of a compound film can react in a cycle, and mixes freely. It also assumes that H and a co-reactant's own species don't crowd the precursor's, though in DFT's layers they do. Many windows rest on that, so a note gives rev-vdW-DF2's value with shared crowding where it differs. Each cycle has its own list of steps, whose choice can change a carbon-bearing precursor's growth hundreds of times, and decide whether there is any. A full layer can jam, since a step's products need their whole size in it, which can give a false lack of growth. Growth can be very sensitive to those sizes: making one residue 7% smaller cut one cycle's a hundredfold, and giving fragments that differ only in H their own sizes, in place of one, moved some onsets by over 200 K, in several functionals alike. Growth counts as the film's where it's near its composition, the precursor doesn't go on depositing with its residues, and no one foreign solid stays favoured, with over one atom a nm² of its foreign elements on the face, through all the doses (in unlimited growth, the precursor's) of the last cycle, or of most of the last ones where they swing. One usually is after some dose, so a real film may be impure. Growth doesn't count as self-limited where a longer dose of the precursor, or of a co-reactant with Al or Zn, was found to raise the deposit steeply, to several layers. All four functionals put every checked deposition from a halide, a carbonyl or RuO4 too far uphill, by about half of its enthalpy's mean size, so a lack of growth, or etching, may be false even where they agree. This model missed our pass mark against published processes (70% of each outcome right, and temperatures within 50 K, better than guessing their median and 75% in order). So did an earlier version, whose cases guided its changes. It ran at its own doses, on flat faces, and is fitted to no case, but wasn't built blind to any. Growth counted, self-limited or not, at any temperature that the paper tried, unless one foreign solid stayed favoured. The figures are rev-vdW-DF2's. Its new cases are too few for a pass. Of 6 processes that grew the metal, it grew it in 3, but all of those are just old cases with one more dose. In 6 that grew an oxide or a nitride, it grew no metal, but nothing else either. For 7 precursors, its temperatures of decomposition were a mean 219 K from the published ones (42% of the absolute temperature; +162 K with its sign), or 120 K (23%; +40 K) if their carbon can become graphite, against 85 K for guessing their median. Many of the published ones are only upper bounds, and one is disputed. On the old cases, which are no test of the changes, it grew the metal in 19 of the 24 that did (RPBE in 4, and rev-vdW-DF2 in 2 if every adsorbate crowds every other), and wrongly in 3 of the 11 that didn't. It was off by 78 K (16%; +58 K) in 18 lowest reported temperatures of growth, against 47 K for guessing, and by 267 K (50%; +255 K) in 8 of decomposition, or 126 K (24%; +37 K) with graphite, against 86 K. Temperatures outside 50 to 650 °C count as those ends, and without graphite 9 of the 15 precursors didn't decompose below 650 °C. Most of the processes that grew the metal burn the ligands of Ru, Rh or Ir, and none confirms the model's growth from a chloride, or of a silicide or an aluminide. The model also missed our pass mark on published processes for Co, Cu, Ni, Pt, W and four nitrides, with no silicide or aluminide among them. They were listed beforehand, but the model was then changed after runs on closely related cycles, and a few weren't calculated. In rev-vdW-DF2 it grew the metal in 13 of 15 that did (7 if every adsorbate crowds every other, and 4 in RPBE), though two of those were only a Cu precursor's own decomposition. The count stayed at 13 until more of nitrogen's steps were added, which made it 14, but that came after these results had been seen, so the gain is no test. It grew the metal in just 2 of 12 more that had been set aside as poorer tests. It grew a conducting nitride in 2 of 10 that did, and only from 450 °C. Of 28 that gave an oxide, another nitride or nothing, it wrongly grew the conductor in 11 (4 with that crowding), and nothing in 14. With O₂ or O₃ as the only co-reactant, all 12 processes of Co, Cu, Ni and W really gave oxides, but it gave the metal in 7. It was off by a mean 122 K (23% of the absolute temperature; +89 K with its sign) in 11 lowest reported temperatures of growth, most of all on the nitrides, against 79 K for guessing their median. In 11 temperatures of decomposition, many only bounds and none on Cu or Ni, it was off by 264 K (51%; +264 K), or 135 K (26%; +84 K) with graphite, against 66 K. Those figures count as 650 °C the 2 that didn't grow below that, and the 7 that didn't decompose (1 with graphite)."], "members": [{"member": "CoSi(100)", "note": "Perhaps lower in rev-vdW-DF2, optB88-vdW and RPBE. With shared crowding, 348 K. Any metal from the precursor by itself grows at this compound face's rates, though it would soon cover the face, so such growth may be false. As the precursor lands, a ligand already lets go of much of its hold on the metal, so its binding includes that, and its first barriers aren't those of the whole molecule. Whether a search finds such a form is partly chance, and can make similar precursors' binding differ by over 2 eV. The precursor's carbon has no sink in the model's main runs, so any that stays shuts the face, and limits the growth by assumption. A lack of deposition by the precursor alone, or a window's upper end, is therefore no sign that it's stable. In the other limit, if its carbon can also become graphite with no barrier, which may be too easy, the precursor alone first goes on depositing at 50 °C in rev-vdW-DF2. Only bare C atoms and chains become graphite, so any other fragments can jam the face, and delay that by over 100 K. Each functional takes free Co(Me-amd)2 at its own lowest spin, with 1 unpaired electron in rev-vdW-DF2, but 3 in r²SCAN+rVV10. On the face they all began from rev-vdW-DF2's spin, so one that favours another may bind it too weakly, by up to several tenths of an eV.", "rev-vdW-DF2": 323.0, "r²SCAN+rVV10": 423.0, "optB88-vdW": 323.0, "RPBE": 323.0}, {"member": "CoSi₂(110)", "note": "No temperature can be given in RPBE. With shared crowding, none. The precursor's carbon has no sink in the model's main runs, so any that stays shuts the face, and limits the growth by assumption. A lack of deposition by the precursor alone, or a window's upper end, is therefore no sign that it's stable. In the other limit, if its carbon can also become graphite with no barrier, which may be too easy, the precursor alone first goes on depositing at 350 °C in rev-vdW-DF2. Only bare C atoms and chains become graphite, so any other fragments can jam the face, and delay that by over 100 K. Each functional takes free Co(Me-amd)2 at its own lowest spin, with 1 unpaired electron in rev-vdW-DF2, but 3 in r²SCAN+rVV10. On the face they all began from rev-vdW-DF2's spin, so one that favours another may bind it too weakly, by up to several tenths of an eV.", "rev-vdW-DF2": 623.0, "r²SCAN+rVV10": 698.0, "optB88-vdW": 598.0}, {"member": "CoSi₂(111)", "note": "With shared crowding, 573 K. Any metal from the precursor by itself grows at this compound face's rates, though it would soon cover the face, so such growth may be false. As the precursor lands, a ligand already lets go of much of its hold on the metal, so its binding includes that, and its first barriers aren't those of the whole molecule. Whether a search finds such a form is partly chance, and can make similar precursors' binding differ by over 2 eV. The precursor's carbon has no sink in the model's main runs, so any that stays shuts the face, and limits the growth by assumption. A lack of deposition by the precursor alone, or a window's upper end, is therefore no sign that it's stable. In the other limit, if its carbon can also become graphite with no barrier, which may be too easy, the precursor alone first goes on depositing at 250 °C in rev-vdW-DF2. Only bare C atoms and chains become graphite, so any other fragments can jam the face, and delay that by over 100 K. Each functional takes free Co(Me-amd)2 at its own lowest spin, with 1 unpaired electron in rev-vdW-DF2, but 3 in r²SCAN+rVV10. On the face they all began from rev-vdW-DF2's spin, so one that favours another may bind it too weakly, by up to several tenths of an eV.", "rev-vdW-DF2": 523.0, "r²SCAN+rVV10": 448.0, "optB88-vdW": 548.0, "RPBE": 748.0}], "agreement": {"margin": 25.0, "all methods but RPBE": {"on_each_member's_sign": {"agree": 3, "disagree": 0}, "on_each_pair's_order": {"agree": 2, "disagree": 0, "too_close_to_tell": 1}}, "all methods": {"on_each_member's_sign": {"agree": 3, "disagree": 0}, "on_each_pair's_order": {"agree": 2, "disagree": 0, "too_close_to_tell": 1}}, "r²SCAN+rVV10 against rev-vdW-DF2": {"on_each_member's_sign": {"agree": 3, "disagree": 0}, "on_each_pair's_order": {"agree": 2, "disagree": 0, "too_close_to_tell": 1}, "mean_difference": 33.3, "mean_absolute_difference_as_percent_of_the_mean_size": 17.0, "mean_absolute_difference_in_changes_between_members_as_percent_of_their_mean_size": 58.3}, "optB88-vdW against rev-vdW-DF2": {"on_each_member's_sign": {"agree": 3, "disagree": 0}, "on_each_pair's_order": {"agree": 3, "disagree": 0}, "mean_difference": 0.0, "mean_absolute_difference_as_percent_of_the_mean_size": 3.4, "mean_absolute_difference_in_changes_between_members_as_percent_of_their_mean_size": 16.7}, "RPBE against rev-vdW-DF2": {"on_each_member's_sign": {"agree": 2, "disagree": 0}, "on_each_pair's_order": {"agree": 1, "disagree": 0}, "mean_difference": 112.0, "mean_absolute_difference_as_percent_of_the_mean_size": 26.6, "mean_absolute_difference_in_changes_between_members_as_percent_of_their_mean_size": 112.5}}}, {"quantity": "the width of the film's window of self-limited growth up to 400 °C, in K (25 for each temperature in it)", "methods_and_checks": ["Our own mean-field simulations of thermal ALD on one face of the film, every 25 °C from 50 to 650 °C, with rate constants from plane-wave DFT: rev-vdW-DF2's structures and vibrations, and each functional's single points. Doses are 10 Pa of the precursor for 2 s and 100 Pa of each co-reactant for 10 s. optB88-vdW is close kin to rev-vdW-DF2, and RPBE has no dispersion, which can give a molecule a false barrier to landing. The model has only the film's own surface and buries free carbon only where a quantity says so, so it can miss the decomposition that ends a real window. It assumes that by-products never return, so that an uphill cycle can run, that a dose of Si or B limits itself, and that just one layer of a compound film can react in a cycle, and mixes freely. It also assumes that H and a co-reactant's own species don't crowd the precursor's, though in DFT's layers they do. Many windows rest on that, so a note gives rev-vdW-DF2's value with shared crowding where it differs. Each cycle has its own list of steps, whose choice can change a carbon-bearing precursor's growth hundreds of times, and decide whether there is any. A full layer can jam, since a step's products need their whole size in it, which can give a false lack of growth. Growth can be very sensitive to those sizes: making one residue 7% smaller cut one cycle's a hundredfold, and giving fragments that differ only in H their own sizes, in place of one, moved some onsets by over 200 K, in several functionals alike. Growth counts as the film's where it's near its composition, the precursor doesn't go on depositing with its residues, and no one foreign solid stays favoured, with over one atom a nm² of its foreign elements on the face, through all the doses (in unlimited growth, the precursor's) of the last cycle, or of most of the last ones where they swing. One usually is after some dose, so a real film may be impure. Growth doesn't count as self-limited where a longer dose of the precursor, or of a co-reactant with Al or Zn, was found to raise the deposit steeply, to several layers. All four functionals put every checked deposition from a halide, a carbonyl or RuO4 too far uphill, by about half of its enthalpy's mean size, so a lack of growth, or etching, may be false even where they agree. This model missed our pass mark against published processes (70% of each outcome right, and temperatures within 50 K, better than guessing their median and 75% in order). So did an earlier version, whose cases guided its changes. It ran at its own doses, on flat faces, and is fitted to no case, but wasn't built blind to any. Growth counted, self-limited or not, at any temperature that the paper tried, unless one foreign solid stayed favoured. The figures are rev-vdW-DF2's. Its new cases are too few for a pass. Of 6 processes that grew the metal, it grew it in 3, but all of those are just old cases with one more dose. In 6 that grew an oxide or a nitride, it grew no metal, but nothing else either. For 7 precursors, its temperatures of decomposition were a mean 219 K from the published ones (42% of the absolute temperature; +162 K with its sign), or 120 K (23%; +40 K) if their carbon can become graphite, against 85 K for guessing their median. Many of the published ones are only upper bounds, and one is disputed. On the old cases, which are no test of the changes, it grew the metal in 19 of the 24 that did (RPBE in 4, and rev-vdW-DF2 in 2 if every adsorbate crowds every other), and wrongly in 3 of the 11 that didn't. It was off by 78 K (16%; +58 K) in 18 lowest reported temperatures of growth, against 47 K for guessing, and by 267 K (50%; +255 K) in 8 of decomposition, or 126 K (24%; +37 K) with graphite, against 86 K. Temperatures outside 50 to 650 °C count as those ends, and without graphite 9 of the 15 precursors didn't decompose below 650 °C. Most of the processes that grew the metal burn the ligands of Ru, Rh or Ir, and none confirms the model's growth from a chloride, or of a silicide or an aluminide. The model also missed our pass mark on published processes for Co, Cu, Ni, Pt, W and four nitrides, with no silicide or aluminide among them. They were listed beforehand, but the model was then changed after runs on closely related cycles, and a few weren't calculated. In rev-vdW-DF2 it grew the metal in 13 of 15 that did (7 if every adsorbate crowds every other, and 4 in RPBE), though two of those were only a Cu precursor's own decomposition. The count stayed at 13 until more of nitrogen's steps were added, which made it 14, but that came after these results had been seen, so the gain is no test. It grew the metal in just 2 of 12 more that had been set aside as poorer tests. It grew a conducting nitride in 2 of 10 that did, and only from 450 °C. Of 28 that gave an oxide, another nitride or nothing, it wrongly grew the conductor in 11 (4 with that crowding), and nothing in 14. With O₂ or O₃ as the only co-reactant, all 12 processes of Co, Cu, Ni and W really gave oxides, but it gave the metal in 7. It was off by a mean 122 K (23% of the absolute temperature; +89 K with its sign) in 11 lowest reported temperatures of growth, most of all on the nitrides, against 79 K for guessing their median. In 11 temperatures of decomposition, many only bounds and none on Cu or Ni, it was off by 264 K (51%; +264 K), or 135 K (26%; +84 K) with graphite, against 66 K. Those figures count as 650 °C the 2 that didn't grow below that, and the 7 that didn't decompose (1 with graphite)."], "members": [{"member": "CoSi(100)", "note": "Any metal from the precursor by itself grows at this compound face's rates, though it would soon cover the face, so such growth may be false. As the precursor lands, a ligand already lets go of much of its hold on the metal, so its binding includes that, and its first barriers aren't those of the whole molecule. Whether a search finds such a form is partly chance, and can make similar precursors' binding differ by over 2 eV. The precursor's carbon has no sink in the model's main runs, so any that stays shuts the face, and limits the growth by assumption. A lack of deposition by the precursor alone, or a window's upper end, is therefore no sign that it's stable. In the other limit, if its carbon can also become graphite with no barrier, which may be too easy, the precursor alone first goes on depositing at 50 °C in rev-vdW-DF2. Only bare C atoms and chains become graphite, so any other fragments can jam the face, and delay that by over 100 K. Each functional takes free Co(Me-amd)2 at its own lowest spin, with 1 unpaired electron in rev-vdW-DF2, but 3 in r²SCAN+rVV10. On the face they all began from rev-vdW-DF2's spin, so one that favours another may bind it too weakly, by up to several tenths of an eV. In rev-vdW-DF2 at 125 to 200 °C a dose converts or removes nearly all of the main solid in the one layer within reach, so with a deeper reach it might go on.", "rev-vdW-DF2": 0.0, "r²SCAN+rVV10": 0.0, "optB88-vdW": 0.0, "RPBE": 0.0}, {"member": "CoSi₂(110)", "note": "With shared crowding, 75 K. The precursor's own deposition leaves 50 K of rev-vdW-DF2's window if its carbon can also become graphite with no barrier. At 350 °C rev-vdW-DF2 favours solid C after Co(Me-amd)2, by 1.11 eV an atom; and SiC after SiH4, by 1.06 eV an atom. The model keeps such atoms on top, for another dose to remove, so a real film may be less pure, or that solid. The precursor's carbon has no sink in the model's main runs, so any that stays shuts the face, and limits the growth by assumption. A lack of deposition by the precursor alone, or a window's upper end, is therefore no sign that it's stable. In the other limit, if its carbon can also become graphite with no barrier, which may be too easy, the precursor alone first goes on depositing at 350 °C in rev-vdW-DF2. Only bare C atoms and chains become graphite, so any other fragments can jam the face, and delay that by over 100 K. Each functional takes free Co(Me-amd)2 at its own lowest spin, with 1 unpaired electron in rev-vdW-DF2, but 3 in r²SCAN+rVV10. On the face they all began from rev-vdW-DF2's spin, so one that favours another may bind it too weakly, by up to several tenths of an eV.", "rev-vdW-DF2": 125.0, "r²SCAN+rVV10": 25.0, "optB88-vdW": 150.0, "RPBE": 0.0}, {"member": "CoSi₂(111)", "note": "With shared crowding, 0 K. At 300 °C rev-vdW-DF2 favours solid C after Co(Me-amd)2, by 1.13 eV an atom. The model keeps such atoms on top, for another dose to remove, so a real film may be less pure, or that solid. Any metal from the precursor by itself grows at this compound face's rates, though it would soon cover the face, so such growth may be false. As the precursor lands, a ligand already lets go of much of its hold on the metal, so its binding includes that, and its first barriers aren't those of the whole molecule. Whether a search finds such a form is partly chance, and can make similar precursors' binding differ by over 2 eV. The precursor's carbon has no sink in the model's main runs, so any that stays shuts the face, and limits the growth by assumption. A lack of deposition by the precursor alone, or a window's upper end, is therefore no sign that it's stable. In the other limit, if its carbon can also become graphite with no barrier, which may be too easy, the precursor alone first goes on depositing at 250 °C in rev-vdW-DF2. Only bare C atoms and chains become graphite, so any other fragments can jam the face, and delay that by over 100 K. Each functional takes free Co(Me-amd)2 at its own lowest spin, with 1 unpaired electron in rev-vdW-DF2, but 3 in r²SCAN+rVV10. On the face they all began from rev-vdW-DF2's spin, so one that favours another may bind it too weakly, by up to several tenths of an eV. At 100 °C in RPBE, where no growth is given, Co starts to deposit within 200 more cycles, though perhaps not as the pure film. A functional was run so long at one temperature at most, so growth may start late at others too. At 150 °C in RPBE the cycles don't settle, but swing, and their mean is given. Such swings need the model's uniform layer, and may not be real. In rev-vdW-DF2 at 125 to 400 °C a dose converts or removes nearly all of the main solid in the one layer within reach, so with a deeper reach it might go on.", "rev-vdW-DF2": 50.0, "r²SCAN+rVV10": 25.0, "optB88-vdW": 50.0, "RPBE": 125.0}], "agreement": {"margin": 25.0, "all methods but RPBE": {"on_each_member's_sign": {"agree": 0, "disagree": 0, "too_close_to_tell": 3}, "on_each_pair's_order": {"agree": 0, "disagree": 0, "too_close_to_tell": 3}}, "all methods": {"on_each_member's_sign": {"agree": 0, "disagree": 0, "too_close_to_tell": 3}, "on_each_pair's_order": {"agree": 0, "disagree": 1, "too_close_to_tell": 2}}, "r²SCAN+rVV10 against rev-vdW-DF2": {"on_each_member's_sign": {"agree": 0, "disagree": 0, "too_close_to_tell": 3}, "on_each_pair's_order": {"agree": 0, "disagree": 0, "too_close_to_tell": 3}, "mean_difference": -41.7, "mean_absolute_difference_as_percent_of_the_mean_size": 71.4, "mean_absolute_difference_in_changes_between_members_as_percent_of_their_mean_size": 80.0}, "optB88-vdW against rev-vdW-DF2": {"on_each_member's_sign": {"agree": 2, "disagree": 0, "too_close_to_tell": 1}, "on_each_pair's_order": {"agree": 3, "disagree": 0}, "mean_difference": 8.33, "mean_absolute_difference_as_percent_of_the_mean_size": 14.3, "mean_absolute_difference_in_changes_between_members_as_percent_of_their_mean_size": 20.0}, "RPBE against rev-vdW-DF2": {"on_each_member's_sign": {"agree": 1, "disagree": 0, "too_close_to_tell": 2}, "on_each_pair's_order": {"agree": 1, "disagree": 1, "too_close_to_tell": 1}, "mean_difference": -16.7, "mean_absolute_difference_as_percent_of_the_mean_size": 114.3, "mean_absolute_difference_in_changes_between_members_as_percent_of_their_mean_size": 160.0}}}]}